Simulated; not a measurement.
{"series": "Reactions with AlH(CH3)2 in the gas: exchange of ligands, by its Al–H, at a precursor's F", "what_changes": "the precursor, which may be a fragment of one or the product of its earlier exchanges, and may never have been made", "about": "These values are gathered from the members' own records, and the series may have further members that aren't given here. A pair of members is compared in the methods that have both. The methods disagree on it if two put it in opposite orders, each by more than any stated margin, and it's otherwise too close to tell if one is within that margin. Signs are counted likewise. A percentage is null where the mean size is within the margin. Agreement between methods doesn't show that they're right.", "quantities": [{"quantity": "the reaction's enthalpy at 298 K, in kJ/mol", "methods_and_checks": ["Single points in def2-TZVPD in PySCF, on ωB97X-D3(BJ) structures (or in a few cases ωB97X-V's) that the learned potential OrbMol-v2 proposed, with harmonic thermal terms. Each is one reaction of free molecules in the gas, which was listed by rule, and the pair may react faster in another way. Against measurements on small molecules, ωB97M-V missed three of our five marks. Its reaction enthalpies are off by 7 kJ/mol on average (8%) in 27 cases with no transition metal, which passed, and by 20 (24%) in 14 with one, which missed. Its 16 rates of abstraction are off threefold on average, which passed. Its 12 other rates are off twentyfold, and their changes between like cases by 106%, which missed. The worst are its only two of transition metals: Ti(NMe2)4 with NH3 is ten million times too slow, for no known reason, and Fe(CO)4 with H2, which changes spin, 20,000 times too fast. Its 20 activation energies are off by 7 kJ/mol (42%), which missed. In that order CCSD(T), which lacks that Ti case, is off by 6%, 16%, elevenfold, eightfold and 21%. Four more cases have no calculated rate. Nearly all the rates are of silanes and germanes, and none is of Mo, W, Ru, Rh or Ir, nor of an exchange between centres, a silylation, an addition to an oxo or a transfer of O."], "members": [{"member": "AlF3 + AlH(CH3)2 → AlHF2 + Al(CH3)2F", "note": "Its own record has doubts.", "ωB97M-V": -33.2, "PW6B95-D3(BJ)": -32.8, "PBE0-D3(BJ)": -31.5, "r²SCAN-D4": -30.3}, {"member": "GaF3 + AlH(CH3)2 → GaHF2 + Al(CH3)2F", "note": "Its own record has doubts.", "ωB97M-V": -145.8, "PW6B95-D3(BJ)": -144.6, "PBE0-D3(BJ)": -141.8, "r²SCAN-D4": -144.4}, {"member": "HfF4 + AlH(CH3)2 → HfHF3 + Al(CH3)2F", "note": "Its own record has doubts.", "ωB97M-V": 16.1, "PW6B95-D3(BJ)": 17.9, "PBE0-D3(BJ)": 20.3, "r²SCAN-D4": 22.3}, {"member": "InF3 + AlH(CH3)2 → InHF2 + Al(CH3)2F", "note": "Its own record has doubts.", "ωB97M-V": -182.3, "PW6B95-D3(BJ)": -181.9, "PBE0-D3(BJ)": -179.8, "r²SCAN-D4": -181.7}, {"member": "IrF6 + AlH(CH3)2 → IrHF5 + Al(CH3)2F (IrF6 as a quartet) (IrHF5 as a quartet)", "note": "Its own record has doubts.", "ωB97M-V": -212.1, "PW6B95-D3(BJ)": -207.5, "PBE0-D3(BJ)": -202.9, "r²SCAN-D4": -192.0}, {"member": "MoF5 + AlH(CH3)2 → MoHF4 + Al(CH3)2F", "note": "Its own record has doubts.", "ωB97M-V": -110.5, "PW6B95-D3(BJ)": -107.4, "PBE0-D3(BJ)": -103.0, "r²SCAN-D4": -95.2}, {"member": "MoF6 + AlH(CH3)2 → MoHF5 + Al(CH3)2F", "note": "Its own record has doubts.", "ωB97M-V": -84.3, "PW6B95-D3(BJ)": -82.1, "PBE0-D3(BJ)": -76.6, "r²SCAN-D4": -57.8}, {"member": "MoO2F2 + AlH(CH3)2 → MoH(O)2F + Al(CH3)2F", "note": "Its own record has doubts.", "ωB97M-V": -74.6, "PW6B95-D3(BJ)": -70.7, "PBE0-D3(BJ)": -66.3, "r²SCAN-D4": -58.8}, {"member": "MoOF4 + AlH(CH3)2 → MoH(O)F3 + Al(CH3)2F", "note": "Its own record has doubts.", "ωB97M-V": -88.2, "PW6B95-D3(BJ)": -85.0, "PBE0-D3(BJ)": -80.9, "r²SCAN-D4": -68.6}, {"member": "NbF5 + AlH(CH3)2 → NbHF4 + Al(CH3)2F", "ωB97M-V": -37.2, "PW6B95-D3(BJ)": -36.8, "PBE0-D3(BJ)": -33.1, "r²SCAN-D4": -25.6}, {"member": "PtF6 + AlH(CH3)2 → PtHF5 + Al(CH3)2F (PtF6 as a triplet) (PtHF5 as a triplet)", "note": "Its own record has doubts.", "ωB97M-V": -306.3, "PW6B95-D3(BJ)": -297.5, "PBE0-D3(BJ)": -290.4, "r²SCAN-D4": -271.4}, {"member": "ReF6 + AlH(CH3)2 → ReHF5 + Al(CH3)2F", "note": "Its own record has doubts.", "ωB97M-V": -113.1, "PW6B95-D3(BJ)": -110.3, "PBE0-D3(BJ)": -106.3, "r²SCAN-D4": -94.2}, {"member": "RhF6 + AlH(CH3)2 → RhHF5 + Al(CH3)2F (RhF6 as a quartet) (RhHF5 as a quartet)", "note": "Its own record has doubts.", "ωB97M-V": -269.1, "PW6B95-D3(BJ)": -256.3, "PBE0-D3(BJ)": -247.5, "r²SCAN-D4": -216.7}, {"member": "RuF5 + AlH(CH3)2 → RuHF4 + Al(CH3)2F (RuF5 as a quartet) (RuHF4 as a quartet)", "note": "Its own record has doubts.", "ωB97M-V": -289.7, "PW6B95-D3(BJ)": -282.2, "PBE0-D3(BJ)": -277.0, "r²SCAN-D4": -259.3}, {"member": "RuOF4 + AlH(CH3)2 → RuH(O)F3 + Al(CH3)2F", "note": "Its own record has doubts.", "ωB97M-V": -237.3, "PW6B95-D3(BJ)": -231.0, "PBE0-D3(BJ)": -226.5, "r²SCAN-D4": -209.8}, {"member": "SiF4 + AlH(CH3)2 → SiHF3 + Al(CH3)2F", "note": "Its own record has doubts.", "ωB97M-V": -52.8, "PW6B95-D3(BJ)": -54.2, "PBE0-D3(BJ)": -52.8, "r²SCAN-D4": -51.5}, {"member": "TaF5 + AlH(CH3)2 → TaHF4 + Al(CH3)2F", "note": "Its own record has doubts.", "ωB97M-V": -25.9, "PW6B95-D3(BJ)": -26.0, "PBE0-D3(BJ)": -23.3, "r²SCAN-D4": -18.2}, {"member": "TiF4 + AlH(CH3)2 → TiHF3 + Al(CH3)2F", "ωB97M-V": -5.6, "PW6B95-D3(BJ)": -0.8, "PBE0-D3(BJ)": 5.0, "r²SCAN-D4": 12.2}, {"member": "WF6 + AlH(CH3)2 → WHF5 + Al(CH3)2F", "note": "Its own record has doubts.", "ωB97M-V": -26.3, "PW6B95-D3(BJ)": -25.3, "PBE0-D3(BJ)": -21.7, "r²SCAN-D4": -12.4}, {"member": "WOF4 + AlH(CH3)2 → WH(O)F3 + Al(CH3)2F", "ωB97M-V": -65.0, "PW6B95-D3(BJ)": -63.2, "PBE0-D3(BJ)": -60.5, "r²SCAN-D4": -52.6}, {"member": "ZrF4 + AlH(CH3)2 → ZrHF3 + Al(CH3)2F", "note": "Its own record has doubts.", "ωB97M-V": 21.8, "PW6B95-D3(BJ)": 23.7, "PBE0-D3(BJ)": 26.4, "r²SCAN-D4": 28.3}], "agreement": {"margin": 4.0, "all methods": {"on_each_member's_sign": {"agree": 20, "disagree": 1}, "on_each_pair's_order": {"agree": 204, "disagree": 0, "too_close_to_tell": 6}}, "PW6B95-D3(BJ) against ωB97M-V": {"on_each_member's_sign": {"agree": 20, "disagree": 0, "too_close_to_tell": 1}, "on_each_pair's_order": {"agree": 206, "disagree": 0, "too_close_to_tell": 4}, "mean_difference": 3.21, "mean_absolute_difference_as_percent_of_the_mean_size": 2.9, "mean_absolute_difference_in_changes_between_members_as_percent_of_their_mean_size": 3.1}, "PBE0-D3(BJ) against ωB97M-V": {"on_each_member's_sign": {"agree": 20, "disagree": 1}, "on_each_pair's_order": {"agree": 206, "disagree": 0, "too_close_to_tell": 4}, "mean_difference": 7.2, "mean_absolute_difference_as_percent_of_the_mean_size": 6.3, "mean_absolute_difference_in_changes_between_members_as_percent_of_their_mean_size": 4.8}, "r²SCAN-D4 against ωB97M-V": {"on_each_member's_sign": {"agree": 20, "disagree": 1}, "on_each_pair's_order": {"agree": 204, "disagree": 0, "too_close_to_tell": 6}, "mean_difference": 16.4, "mean_absolute_difference_as_percent_of_the_mean_size": 14.3, "mean_absolute_difference_in_changes_between_members_as_percent_of_their_mean_size": 12.3}}}, {"quantity": "the enthalpy of the fastest path's highest saddle over the free reactants at 298 K, in kJ/mol", "methods_and_checks": ["Single points in def2-TZVPD in PySCF, on ωB97X-D3(BJ) structures (or in a few cases ωB97X-V's) that the learned potential OrbMol-v2 proposed, with harmonic thermal terms. Each is one reaction of free molecules in the gas, which was listed by rule, and the pair may react faster in another way. Against measurements on small molecules, ωB97M-V missed three of our five marks. Its reaction enthalpies are off by 7 kJ/mol on average (8%) in 27 cases with no transition metal, which passed, and by 20 (24%) in 14 with one, which missed. Its 16 rates of abstraction are off threefold on average, which passed. Its 12 other rates are off twentyfold, and their changes between like cases by 106%, which missed. The worst are its only two of transition metals: Ti(NMe2)4 with NH3 is ten million times too slow, for no known reason, and Fe(CO)4 with H2, which changes spin, 20,000 times too fast. Its 20 activation energies are off by 7 kJ/mol (42%), which missed. In that order CCSD(T), which lacks that Ti case, is off by 6%, 16%, elevenfold, eightfold and 21%. Four more cases have no calculated rate. Nearly all the rates are of silanes and germanes, and none is of Mo, W, Ru, Rh or Ir, nor of an exchange between centres, a silylation, an addition to an oxo or a transfer of O."], "members": [{"member": "MoF6 + AlH(CH3)2 → MoHF5 + Al(CH3)2F", "note": "Its own record has doubts.", "ωB97M-V": -3.8, "PW6B95-D3(BJ)": -10.5, "PBE0-D3(BJ)": -6.3, "r²SCAN-D4": -14.5}, {"member": "MoO2F2 + AlH(CH3)2 → MoH(O)2F + Al(CH3)2F", "note": "Its own record has doubts.", "ωB97M-V": -119.5, "PW6B95-D3(BJ)": -118.0, "PBE0-D3(BJ)": -110.6, "r²SCAN-D4": -108.8}, {"member": "MoOF4 + AlH(CH3)2 → MoH(O)F3 + Al(CH3)2F", "note": "Its own record has doubts.", "ωB97M-V": -136.9, "PW6B95-D3(BJ)": -136.1, "PBE0-D3(BJ)": -126.2, "r²SCAN-D4": -122.9}, {"member": "ReF6 + AlH(CH3)2 → ReHF5 + Al(CH3)2F", "note": "Its own record has doubts.", "ωB97M-V": -7.8, "PW6B95-D3(BJ)": -15.5, "PBE0-D3(BJ)": -10.5, "r²SCAN-D4": -23.6}, {"member": "RuOF4 + AlH(CH3)2 → RuH(O)F3 + Al(CH3)2F", "note": "Its own record has doubts.", "ωB97M-V": -35.6, "PW6B95-D3(BJ)": -42.3, "PBE0-D3(BJ)": -39.4, "r²SCAN-D4": -53.4}, {"member": "SiF4 + AlH(CH3)2 → SiHF3 + Al(CH3)2F", "note": "Its own record has doubts.", "ωB97M-V": -18.5, "PW6B95-D3(BJ)": -19.1, "PBE0-D3(BJ)": -17.0, "r²SCAN-D4": -21.0}, {"member": "WF6 + AlH(CH3)2 → WHF5 + Al(CH3)2F", "note": "Its own record has doubts.", "ωB97M-V": 1.9, "PW6B95-D3(BJ)": -3.6, "PBE0-D3(BJ)": 0.9, "r²SCAN-D4": -5.5}], "agreement": {"margin": 4.0, "all methods": {"on_each_member's_sign": {"agree": 5, "disagree": 0, "too_close_to_tell": 2}, "on_each_pair's_order": {"agree": 19, "disagree": 0, "too_close_to_tell": 2}}, "PW6B95-D3(BJ) against ωB97M-V": {"on_each_member's_sign": {"agree": 5, "disagree": 0, "too_close_to_tell": 2}, "on_each_pair's_order": {"agree": 19, "disagree": 0, "too_close_to_tell": 2}, "mean_difference": -3.56, "mean_absolute_difference_as_percent_of_the_mean_size": 9.1, "mean_absolute_difference_in_changes_between_members_as_percent_of_their_mean_size": 7.2}, "PBE0-D3(BJ) against ωB97M-V": {"on_each_member's_sign": {"agree": 5, "disagree": 0, "too_close_to_tell": 2}, "on_each_pair's_order": {"agree": 20, "disagree": 0, "too_close_to_tell": 1}, "mean_difference": 1.59, "mean_absolute_difference_as_percent_of_the_mean_size": 9.6, "mean_absolute_difference_in_changes_between_members_as_percent_of_their_mean_size": 10.5}, "r²SCAN-D4 against ωB97M-V": {"on_each_member's_sign": {"agree": 5, "disagree": 0, "too_close_to_tell": 2}, "on_each_pair's_order": {"agree": 19, "disagree": 0, "too_close_to_tell": 2}, "mean_difference": -4.21, "mean_absolute_difference_as_percent_of_the_mean_size": 24.4, "mean_absolute_difference_in_changes_between_members_as_percent_of_their_mean_size": 23.2}}}]}